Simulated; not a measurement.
{"formula": "Rb3CmV2O8", "space_group": "P-3m1", "property": "effective masses", "method": {"name": "r²SCAN without spin–orbit coupling or phonons, as the bare bands' conductivity masses, averaged over each edge's carriers at 300 K", "program": "The DFT code and BoltzTraP2 26.3.1"}, "notes": ["A carrier's mass is the harmonic mean over directions.", "The distance to the next band is the least at one k-point, among the states within 0.1 eV of the edge.", "The masses are averaged over magnetic domains.", "The moments are held in their order, which a real crystal may have lost at 300 K. Another order, even of nearly the same energy, can halve or double a heavy mass.", "Values are capped at 50 mₑ. A heavier mass is only rough, and the interpolation's noise can make it far too light.", "In reality an actinide's 5f bands are much changed by spin–orbit coupling and by correlation, which are left out, so the figures for any edge that is made of them are only a rough guide.", "The remaining notes are on the crystal's structure and ground state.", "Nearly all the compounds of Cm from which the hull is built are copies of like elements' compounds, so a missing competing phase is likelier than usual.", "In a wide-gap oxide of Ti, V, Nb, Ta, Mo or W, the gap in r²SCAN is typically 0 to 15% below the measured edge of absorption, by our tests.", "With spin–orbit coupling a gap in r²SCAN is usually too narrow, so it needn't be nearer the real one than the gap without.", "r²SCAN can choose the wrong magnetic order, or give one to a crystal that really has none."], "caution": "Some of these results are doubtful; see the notes after them.", "values": {"electron_mass_mₑ": 2.0, "electron_masses_by_direction_mₑ": {"in the ab plane": 1.6, "along c": 3.5}, "electron_density_of_states_mass_mₑ": 2.6, "effective_density_of_conduction_states_at_300_K_per_cm3": 1.1e+20, "distance_to_the_next_conduction_band_of_its_spin_eV": 0.0, "hole_mass_mₑ": 10, "hole_masses_by_direction_mₑ": {"in the ab plane": 6.7, "along c": "over 50"}, "hole_density_of_states_mass_mₑ": 11, "effective_density_of_valence_states_at_300_K_per_cm3": 8.8e+20, "distance_to_the_next_valence_band_of_its_spin_eV": 0.07}, "structure": {"cell": {"a": 6.078, "c": 7.886}, "sites": [["Rb", "1a", 0, 0, 0], ["Rb", "2d", "1/3", "2/3", 0.3042], ["Cm", "1b", 0, 0, 0.5], ["V", "2d", "1/3", "2/3", 0.751], ["O", "2d", "1/3", "2/3", 0.9599], ["O", "6i", 0.1782, 0.8218, 0.6755]], "relaxed_in": "r²SCAN", "starting_structure": "a guess, made by putting other elements into another crystal's structure, with its cell estimated from like compounds, by learned potentials and a fit to DFT's volumes"}, "ground_state": {"method": "r²SCAN", "program": "dft", "energy_above_hull_meV_per_atom": 0, "magnetic_order": "antiferromagnetic"}, "notes_on_the_results": {"notes": ["Holes: 6.70 mₑ in the ab plane and 860 along c, with a harmonic mean of 10.0. Their density-of-states mass, with all bands and valleys, is 10.7 mₑ. At the edge's own wavevector, the next band of its spin lies 0.11 eV lower. Among the states within 0.1 eV of the edge, that vertical distance falls to about 0.07 eV.", "The magnetic cell is twice as large as the crystal's primitive cell. That folds the bands, so the next band can be the same one, brought from another wavevector."], "on_the_method": {"known_error": "We have no test on magnets or on bands as narrow as its holes', whose masses depend strongly on the functional, and whose real carriers often hop as small polarons."}}, "run_times": {"this_property": ["r²SCAN single point with band energies, 6 runs (28 atoms, 72 k-points, spin-polarised): from 55 s (bands at 1 k-point) to 17 min (bands at 320 k-points) on 16 vCPUs (Intel Xeon), summing to 38 min.", "BoltzTraP2, band interpolation and Boltzmann transport (28 atoms, 24 bands, 353 irreducible k-points): 8 s on 4 vCPUs (Intel Xeon).", "Together these used 10 vCPU-hours."]}}